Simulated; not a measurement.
{"series": "added Cl, on a monolayer of MoS₂", "what_changes": "the coverage", "about": "These values are gathered from the members' own records, and the series may have further members that aren't given here. A pair of members is compared in the methods that have both. The methods disagree on it if two put it in opposite orders, each by more than any stated margin, and it's otherwise too close to tell if one is within that margin. Signs are counted likewise. A percentage is null where the mean size is within the margin. Agreement between methods doesn't show that they're right.", "quantities": [{"quantity": "the mean energy of 1/2 Cl₂(g) → Cl(surface), in eV", "methods_and_checks": ["r²SCAN+rVV10, on the lowest structures that a search on learned potentials and DFT's relaxations found. A mean or a change counts from the starting surface. RPBE, rev-vdW-DF2 and HSE06 are single points on the r²SCAN+rVV10 structures and lattice, and of those only rev-vdW-DF2 has dispersion. The cell keeps the untreated lattice, so a modified layer can be strained. Energies have no zero-point, thermal or spin–orbit terms, and none is a barrier. These values haven't been checked against measurements."], "members": [{"member": "1.4 per nm², or 1/8 for each (1×1) cell of the unreconstructed face", "note": "The added atoms lie on the surface, and break none of its back bonds. At least one group is held only by a long bond or hydrogen bond, which the counts of bonds, here and in the removals, can leave out.", "r²SCAN+rVV10": 0.46, "RPBE": 0.72, "rev-vdW-DF2": 0.4, "HSE06": 0.79}, {"member": "2.9 per nm², or 1/4 for each (1×1) cell of the unreconstructed face", "note": "Back bonds broken in the cell: 6. Added atoms that lie beneath a neighbour: 0. Atoms other than H, N, O, S and halogens that lie over 1.2 Å from the starting places that they best match: 1 Mo (up to 4.2 Å; 1 lifted by over 1.5 Å, and at most 4.0). New bonds among the surface's own atoms: 1 S–S.", "r²SCAN+rVV10": 0.44, "RPBE": 0.76, "rev-vdW-DF2": 0.53, "HSE06": 0.8}, {"member": "5.7 per nm², or 1/2 for each (1×1) cell of the unreconstructed face", "note": "Back bonds broken in the cell: 6. Added atoms that lie beneath a neighbour: 0. Atoms other than H, N, O, S and halogens that lie over 1.2 Å from the starting places that they best match: 1 Mo (up to 4.7 Å; 1 lifted by over 1.5 Å, and at most 4.0). At least one group is held only by a long bond or hydrogen bond, which the counts of bonds, here and in the removals, can leave out. DFT also reached a lower structure, which doesn't count, as MoCl₆S and MoCl₇S had come off it. The lowest that doesn't count lies 1.52 eV a cell below this one (all of the first reaction's size).", "r²SCAN+rVV10": 0.11, "RPBE": 0.45, "rev-vdW-DF2": 0.18, "HSE06": 0.4}, {"member": "8.6 per nm², or 3/4 for each (1×1) cell of the unreconstructed face", "note": "Back bonds broken in the cell: 14. Added atoms that lie beneath a neighbour: 1. Atoms other than H, N, O, S and halogens that lie over 1.2 Å from the starting places that they best match: 2 Mo (up to 8.1 Å; 2 lifted by over 1.5 Å, and at most 6.1). New bonds among the surface's own atoms: 1 S–S. DFT also reached a lower structure, which doesn't count, as MoCl₄S had come off it. The lowest that doesn't count lies 0.21 eV a cell below this one (all of the first reaction's size).", "r²SCAN+rVV10": 0.0, "RPBE": 0.32, "rev-vdW-DF2": 0.07, "HSE06": 0.34}, {"member": "11.5 per nm², or 1 for each (1×1) cell of the unreconstructed face", "note": "Back bonds broken in the cell: 28. Added atoms that lie beneath a neighbour: 8. Atoms other than H, N, O, S and halogens that lie over 1.2 Å from the starting places that they best match: 4 Mo (up to 5.7 Å; 4 lifted by over 1.5 Å, and at most 5.7). New bonds among the surface's own atoms: 4 S–S and 4 Mo–S. Part or all of the modified layer has lifted off, as a free sheet or ribbon of Mo₄S₄Cl₁₂ a cell, with no bond to the slab and 3.4 Å from its nearest atom, so all the values are for that, over the surface beneath. Its own record lists a doubt.", "r²SCAN+rVV10": -0.13, "RPBE": 0.23, "rev-vdW-DF2": -0.06, "HSE06": 0.25}], "agreement": {"margin": 0.03, "all methods": {"on_each_member's_sign": {"agree": 3, "disagree": 1, "too_close_to_tell": 1}, "on_each_pair's_order": {"agree": 9, "disagree": 0, "too_close_to_tell": 1}}, "RPBE against r²SCAN+rVV10": {"on_each_member's_sign": {"agree": 3, "disagree": 1, "too_close_to_tell": 1}, "on_each_pair's_order": {"agree": 9, "disagree": 0, "too_close_to_tell": 1}, "mean_difference": 0.32, "mean_absolute_difference_as_percent_of_the_mean_size": 140.4, "mean_absolute_difference_in_changes_between_members_as_percent_of_their_mean_size": 13.6}, "rev-vdW-DF2 against r²SCAN+rVV10": {"on_each_member's_sign": {"agree": 4, "disagree": 0, "too_close_to_tell": 1}, "on_each_pair's_order": {"agree": 9, "disagree": 0, "too_close_to_tell": 1}, "mean_difference": 0.048, "mean_absolute_difference_as_percent_of_the_mean_size": 31.6, "mean_absolute_difference_in_changes_between_members_as_percent_of_their_mean_size": 18.5}, "HSE06 against r²SCAN+rVV10": {"on_each_member's_sign": {"agree": 3, "disagree": 1, "too_close_to_tell": 1}, "on_each_pair's_order": {"agree": 9, "disagree": 0, "too_close_to_tell": 1}, "mean_difference": 0.34, "mean_absolute_difference_as_percent_of_the_mean_size": 149.1, "mean_absolute_difference_in_changes_between_members_as_percent_of_their_mean_size": 13.0}}}, {"quantity": "the rise of the vacuum level over the slab's inside, in eV", "methods_and_checks": [{"for": ["1.4 per nm², or 1/8 for each (1×1) cell of the unreconstructed face"], "about": "r²SCAN+rVV10, on the lowest structures that a search on learned potentials and DFT's relaxations found. A mean or a change counts from the starting surface. RPBE, rev-vdW-DF2 and HSE06 are single points on the r²SCAN+rVV10 structures and lattice, and of those only rev-vdW-DF2 has dispersion. The cell keeps the untreated lattice, so a modified layer can be strained. Energies have no zero-point, thermal or spin–orbit terms, and none is a barrier. These values haven't been checked against measurements."}, {"for": ["2.9 per nm², or 1/4 for each (1×1) cell of the unreconstructed face", "5.7 per nm², or 1/2 for each (1×1) cell of the unreconstructed face", "8.6 per nm², or 3/4 for each (1×1) cell of the unreconstructed face", "11.5 per nm², or 1 for each (1×1) cell of the unreconstructed face"], "about": "r²SCAN+rVV10, on the lowest structures that a search on learned potentials and DFT's relaxations found. A mean or a change counts from the starting surface. RPBE, rev-vdW-DF2 and HSE06 are single points on the r²SCAN+rVV10 structures and lattice, and of those only rev-vdW-DF2 has dispersion. The cell keeps the untreated lattice, so a modified layer can be strained. Energies have no zero-point, thermal or spin–orbit terms, and none is a barrier. These values haven't been checked against measurements. A rebuilt layer's shift of levels depends on the structure that its search ended in, which all the methods share. In 76 such layers a second search moved it by a mean 22% (0.24 eV) in r²SCAN+rVV10, and by up to 2 eV, with a change of sign. It moved 78 plain overlayers' shifts by a mean 4%, and seven of those by 0.05 to 0.5 eV."}], "members": [{"member": "1.4 per nm², or 1/8 for each (1×1) cell of the unreconstructed face", "r²SCAN+rVV10": 0.69, "RPBE": 0.74, "rev-vdW-DF2": 0.7, "HSE06": 0.69}, {"member": "2.9 per nm², or 1/4 for each (1×1) cell of the unreconstructed face", "r²SCAN+rVV10": 0.42, "RPBE": 0.38, "rev-vdW-DF2": 0.31, "HSE06": 0.6}, {"member": "5.7 per nm², or 1/2 for each (1×1) cell of the unreconstructed face", "r²SCAN+rVV10": 0.13, "RPBE": 0.18, "rev-vdW-DF2": 0.09, "HSE06": 0.14}, {"member": "8.6 per nm², or 3/4 for each (1×1) cell of the unreconstructed face", "r²SCAN+rVV10": 0.39, "RPBE": 0.43, "rev-vdW-DF2": 0.34, "HSE06": 0.48}, {"member": "11.5 per nm², or 1 for each (1×1) cell of the unreconstructed face", "note": "Its own record lists a doubt.", "r²SCAN+rVV10": 0.74, "RPBE": 0.72, "rev-vdW-DF2": 0.65, "HSE06": 1.0}], "agreement": {"margin": 0.03, "all methods": {"on_each_member's_sign": {"agree": 5, "disagree": 0}, "on_each_pair's_order": {"agree": 8, "disagree": 2}}, "RPBE against r²SCAN+rVV10": {"on_each_member's_sign": {"agree": 5, "disagree": 0}, "on_each_pair's_order": {"agree": 8, "disagree": 0, "too_close_to_tell": 2}, "mean_difference": 0.016, "mean_absolute_difference_as_percent_of_the_mean_size": 8.4, "mean_absolute_difference_in_changes_between_members_as_percent_of_their_mean_size": 16.4}, "rev-vdW-DF2 against r²SCAN+rVV10": {"on_each_member's_sign": {"agree": 5, "disagree": 0}, "on_each_pair's_order": {"agree": 8, "disagree": 1, "too_close_to_tell": 1}, "mean_difference": -0.056, "mean_absolute_difference_as_percent_of_the_mean_size": 12.7, "mean_absolute_difference_in_changes_between_members_as_percent_of_their_mean_size": 19.1}, "HSE06 against r²SCAN+rVV10": {"on_each_member's_sign": {"agree": 5, "disagree": 0}, "on_each_pair's_order": {"agree": 9, "disagree": 0, "too_close_to_tell": 1}, "mean_difference": 0.108, "mean_absolute_difference_as_percent_of_the_mean_size": 22.8, "mean_absolute_difference_in_changes_between_members_as_percent_of_their_mean_size": 45.4}}}, {"quantity": "the energy to take off SCl₂(g), in eV"}]}